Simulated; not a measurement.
{"subject": "Segregation of Ni to the Σ9 (114)[1-10] symmetric tilt boundary of W (bcc)", "series": ["Guests at the Σ9 (114)[1-10] symmetric tilt boundary of W (bcc), in which the guest changes", "Ni at the grain boundaries of W (bcc), in which the boundary changes", "Ni at the Σ9 (114)[1-10] symmetric tilt boundary of bcc metals, in which the host changes"], "method": "Plane-wave PAW r²SCAN, at a cutoff of 480 eV, with no spin–orbit coupling, zero-point energy or entropy. The periodic cell has 136 sites and one guest for every 0.85 nm² of the boundary, 9.0 Å from its images. Its size is fixed, and its second boundary, whose atoms are held, is 13.0 Å away. The learned potential PET-MAD proposed forms at the boundary from 25 starts. r²SCAN relaxed 7 of those forms, mostly the likeliest to be lowest. The perfect crystal, in a cell of 128 sites, was searched likewise. The starts had the guest both on sites and in holes, and an atom that it replaces goes to the perfect crystal. A guest beside a vacancy wasn't tried, and a large one may lie lower there. Relaxations ran to 0.015 eV/Å, looser than the program's default, on 4 k-points with a Gaussian smearing of 0.25 eV. Each energy is a single point on 24 k-points, at a smearing of 0.15 eV, with a search for lower electronic states, extrapolated to no smearing. In those the program solves a few k-points and interpolates to the rest, which isn't its default, and the search's trials take a coarser mesh. The other cells' meshes are about as dense. The other methods are such single points on r²SCAN's lowest structures, scaled to their own volume of W: PBEsol (360 eV, lengths × 0.9952) and RPBE (360 eV, lengths × 1.0091). Neighbours are an element's atoms up to 1.25 times as far as its nearest. A segregation energy is a form's energy less that of the guest's lowest form in the perfect crystal, so a negative one means that the boundary binds it. Whether the guest would dissolve or precipitate isn't tested.", "known_errors": "In our tests on 14 cases in metals, twice the area moved the lowest segregation energy by 0.04 eV on average (6% of the mean size, and at most 0.20 eV), and the change in the work of separation by 0.05 eV on average (5% of the mean size, and at most 0.39 eV). Harder searches on other potentials found a form over 0.05 eV lower, in the bulk or at the boundary, in none of 40 random cases, and on the faces in 1 of 40.", "lab_check": "This sort missed its lab check, of segregation energies in metals. Differences between guests' enthalpies in one metal were off by 0.43 eV, or 139% of their measured size. The median of three of our higher-energy boundaries stood for a polycrystal. Ours is the lowest site's energy at 0 K, while a measurement is made hot, and averages over many sites.", "clean_boundary": {"method": "r²SCAN", "crystal": "bcc", "sigma": 9, "disorientation_deg": 38.94, "energy_J_m2": 2.654, "excess_volume_A": 0.35, "work_of_separation_J_m2": 5.47, "roomiest_hole_radius_A": 2.22, "roomiest_hole_radius_in_the_bulk_A": 1.77, "repeat_in_coincidence_cells": 1, "found_by": "A search of 4,197 trials on interatomic potentials, ranked by the learned PET-MAD, varied the grains' slide, the boundary's number of atoms and its repeat, at the crystal's composition. r²SCAN relaxed the lowest candidates, and this is the lowest of those that ended soundly, or the simplest that ties with it."}, "in_the_perfect_crystal": [{"form": "in place of W", "r²SCAN": {"site_without_the_guest": {"neighbours": "14 W at a mean 2.92 Å", "Voronoi_volume_A3": 15.9}, "guest_to_neighbours_A": {"W": [2.73, 2.73, 2.73, 2.74, 2.74, 2.74, 2.74, 2.74, 3.13, 3.13, 3.13, 3.13, 3.13, 3.14]}, "guest_Voronoi_volume_A3": 15.7, "largest_move_of_the_host_A": 0.04, "guest_Bader_charge_e": -0.32}}], "at_the_boundary": [{"form": "in place of W, on the plane (the tightest site)", "such_places_per_nm2": 4.69, "r²SCAN": {"site_without_the_guest": {"neighbours": "11 W at a mean 2.80 Å", "Voronoi_volume_A3": 15.6}, "guest_to_neighbours_A": {"W": [2.47, 2.52, 2.64, 2.64, 2.66, 2.66, 2.67, 2.92, 2.93, 2.94, 2.94]}, "guest_Voronoi_volume_A3": 14.4, "largest_move_of_the_host_A": 0.2, "guest_Bader_charge_e": -0.69, "segregation_energy_eV": -1.69}}, {"form": "interstitial, on the plane", "such_places_per_nm2": 9.39, "r²SCAN": {"nearest_site_of_the_clean_cell_A": 1.5, "guest_to_neighbours_A": {"W": [2.3, 2.46, 2.48, 2.48, 2.49, 2.53, 2.71]}, "guest_Voronoi_volume_A3": 14.3, "largest_move_of_the_host_A": 0.9, "guest_Bader_charge_e": -0.68, "segregation_energy_eV": -1.64}}, {"form": "in place of W, 1.3 Å from the plane", "such_places_per_nm2": 4.69, "r²SCAN": {"site_without_the_guest": {"neighbours": "11 W at a mean 2.87 Å", "Voronoi_volume_A3": 16.9}, "guest_off_that_site_A": 0.36, "guest_to_neighbours_A": {"W": [2.46, 2.6, 2.6, 2.69, 2.69, 2.77, 2.81, 2.84, 2.95, 2.95, 3.06]}, "guest_Voronoi_volume_A3": 15.4, "largest_move_of_the_host_A": 0.2, "guest_Bader_charge_e": -0.57, "segregation_energy_eV": -1.1}}, {"form": "in place of W, 1.4 Å from the plane", "such_places_per_nm2": 4.69, "r²SCAN": {"site_without_the_guest": {"neighbours": "13 W at a mean 2.91 Å", "Voronoi_volume_A3": 16.1}, "guest_to_neighbours_A": {"W": [2.48, 2.66, 2.66, 2.69, 2.69, 2.75, 2.8, 2.82, 2.95, 2.95, 3.03]}, "guest_Voronoi_volume_A3": 15.4, "largest_move_of_the_host_A": 0.41, "guest_Bader_charge_e": -0.51, "segregation_energy_eV": -0.99}}, {"form": "interstitial, 1.2 Å from the plane", "such_places_per_nm2": 4.69, "r²SCAN": {"nearest_site_of_the_clean_cell_A": 1.59, "guest_to_neighbours_A": {"W": [2.2, 2.33, 2.51, 2.52, 2.58, 2.66]}, "guest_Voronoi_volume_A3": 14.1, "largest_move_of_the_host_A": 0.61, "guest_Bader_charge_e": -0.68, "segregation_energy_eV": -0.69}}, {"form": "interstitial, 1.4 Å from the plane", "such_places_per_nm2": 4.69, "r²SCAN": {"nearest_site_of_the_clean_cell_A": 1.05, "guest_to_neighbours_A": {"W": [2.21, 2.31, 2.5, 2.5, 2.59, 2.68]}, "guest_Voronoi_volume_A3": 13.8, "largest_move_of_the_host_A": 1.16, "guest_Bader_charge_e": -0.74, "segregation_energy_eV": -0.69}}, {"form": "in place of W, on the plane (the roomiest site)", "such_places_per_nm2": 4.69, "r²SCAN": {"site_without_the_guest": {"neighbours": "12 W at a mean 3.07 Å", "Voronoi_volume_A3": 19.9}, "guest_off_that_site_A": 0.6, "guest_to_neighbours_A": {"W": [2.66, 2.73, 2.74, 2.77, 2.99, 3.0, 3.02, 3.07, 3.18, 3.22]}, "guest_Voronoi_volume_A3": 19.6, "largest_move_of_the_host_A": 0.06, "guest_Bader_charge_e": -0.14, "segregation_energy_eV": -0.25}}], "lowest_form": {"segregation_energy_eV": {"r²SCAN": -1.69, "PBEsol": -1.62, "RPBE": -1.44}, "agreement": "The methods agree on the sign. In r²SCAN, PBEsol and RPBE the boundary binds the guest. They span 0.25 eV, or 15% of the largest."}, "cohesion": {"method": "The cell is parted at the weakest cut that was found for the clean boundary (others may be as weak) by 13 Å of vacuum, with a dipole correction, and relaxed. The change in the work of separation is the guest's energy on the faces less that in its lowest form at the boundary (Rice and Wang's measure), so a positive one strengthens it and a negative one embrittles it. This is ideal brittle parting, with no plasticity, and it matters only as far as the guest gathers there. r²SCAN relaxed 3 of the potential's forms on the faces.", "lab_check": "This sort passed its lab check, of the sign of a guest's effect on cohesion in metals. Most of those measurements are loose, and the size of the change is unchecked.", "with_the_guest_in_its_lowest_form_on_or_just_under_either_face": {"form": "added, 0.5 Å beyond the outermost plane of a face", "r²SCAN": {"guest_to_neighbours_A": {"W": [2.45, 2.54, 2.54, 2.58, 2.71, 3.03, 3.03]}, "largest_move_of_the_host_A": 0.13, "guest_Bader_charge_e": -0.55, "change_in_work_function_eV": 0.18, "segregation_energy_eV": -2.18}, "change_in_work_of_separation_eV_per_guest": {"r²SCAN": -0.48, "PBEsol": -0.45, "RPBE": -0.58}, "at_this_coverage": {"r²SCAN": {"J_m2": -0.09, "percent_of_the_clean_work": -1.6}}, "agreement": "The methods agree on the sign. In r²SCAN, PBEsol and RPBE it lowers the work of separation of the boundary. They span 0.13 eV, or 22% of the largest."}, "with_the_guest_left_where_that_cut_finds_it": {"form": "in place of W, 0.3 Å beneath the outermost plane of a face, though open to the vacuum", "r²SCAN": {"site_without_the_guest": {"neighbours": "5 W at a mean 2.68 Å"}, "guest_off_that_site_A": 0.33, "guest_to_neighbours_A": {"W": [2.48, 2.51, 2.52, 2.56, 2.64]}, "largest_move_of_the_host_A": 0.14, "guest_Bader_charge_e": -0.6, "change_in_work_function_eV": 0.03, "segregation_energy_eV": -2.18}, "change_in_work_of_separation_eV_per_guest": {"r²SCAN": -0.48, "PBEsol": -0.45, "RPBE": -0.56}, "at_this_coverage": {"r²SCAN": {"J_m2": -0.09, "percent_of_the_clean_work": -1.6}}, "agreement": "The methods agree on the sign. In r²SCAN, PBEsol and RPBE it lowers the work of this parting, which isn't the easiest. They span 0.11 eV, or 20% of the largest."}}, "structure": {"about": "The lowest form at the boundary, relaxed in r²SCAN, in Å, from the guest outwards. The boundary is normal to z.", "cell": [[8.963, 0.0, 0.0], [0.0, 9.507, 0.0], [0.0, 0.0, 26.092]], "atoms": "Ni 0.00 0.00 0.00; W -0.01 -1.50 -1.97; W 0.00 -1.57 1.97; W 2.21 0.53 1.34; W -2.21 0.53 1.34; W 2.22 0.63 -1.31; W -2.23 0.63 -1.31; W -0.01 2.67 0.09; W 0.00 1.15 -2.68; W 0.00 1.09 2.72; W -2.15 -2.00 0.24; W 2.15 -2.00 0.25; W 2.23 -0.98 -3.46; W -2.24 -0.98 -3.46; W 2.23 -1.04 3.51; W -2.23 -1.04 3.51; W 0.00 -4.10 -1.34; W 2.23 3.14 2.03; W -2.24 3.14 2.03; W 2.23 3.20 -2.04; W -2.24 3.20 -2.04; W 0.00 -4.19 1.39; W 4.48 0.04 0.00; W 0.00 -0.43 -4.98; W 0.00 -0.51 5.00; W 2.23 -3.59 -2.73; W -2.24 -3.59 -2.73; W 2.24 1.68 -4.25; W 2.24 1.61 4.27; W -2.24 1.68 -4.25; W -2.24 1.61 4.27; W 2.23 -3.65 2.78; W -2.24 -3.65 2.78; W 0.00 3.71 3.53; W 0.00 3.77 -3.49; W 4.48 -1.55 -2.05; W 4.48 -1.59 2.04; W 2.22 -4.74 0.00; W -2.23 -4.74 0.00; W 0.00 -3.06 -4.25; W 4.48 2.71 0.33; W 0.00 -3.14 4.30; W 4.48 1.17 -2.74; W 4.48 1.09 2.79; W 0.00 2.20 -5.73; W 0.00 2.13 5.75; W 4.48 -4.13 -1.35; W 4.48 -4.19 1.37; W 2.23 -2.55 -5.73; W -2.24 -2.55 -5.73; W 2.24 -2.62 5.76; W -2.24 -2.62 5.76; W 4.48 -0.43 -4.99; W 4.48 -0.51 5.01; W 4.48 3.71 3.52; W 4.48 3.78 -3.50; W 2.23 0.09 -6.48; W -2.24 0.09 -6.48; W 2.24 0.02 6.52; W -2.24 0.02 6.52; W 4.48 -3.06 -4.26; W 2.24 4.24 5.02; W -2.24 4.24 5.02; W 4.48 -3.14 4.29; W 2.24 4.32 -5.00; W -2.25 4.32 -5.00; W 0.00 -2.02 -7.24; W 0.00 -2.09 7.27; W 4.48 2.20 -5.74; W 4.48 2.13 5.77; W 0.00 -4.66 -6.48; W 0.00 0.62 -7.99; W 0.00 0.54 8.00; W 2.24 2.73 -7.24; W -2.25 2.73 -7.24; W 2.24 2.66 7.27; W -2.25 2.66 7.27; W 0.00 -4.74 6.52; W 4.48 -2.02 -7.24; W 4.48 -2.09 7.27; W 2.24 -1.50 -8.72; W -2.24 -1.50 -8.72; W 4.48 -4.66 -6.49; W 2.24 -1.59 8.75; W -2.24 -1.58 8.75; W 4.48 0.62 -7.99; W 4.48 0.54 8.01; W 4.48 -4.73 6.52; W 2.24 -4.13 -7.99; W -2.24 -4.13 -7.99; W 0.00 3.17 8.75; W 0.00 3.25 -8.72; W 2.24 -4.22 8.01; W -2.24 -4.22 8.01; W 2.24 1.16 -9.48; W -2.25 1.16 -9.48; W 2.24 1.08 9.52; W -2.24 1.08 9.52; W 0.00 -3.60 -9.48; W 0.00 -3.68 9.52; W 0.00 -0.97 -10.23; W 4.48 3.17 8.75; W 4.48 3.25 -8.72; W 0.00 -1.06 10.29; W 0.00 1.65 10.96; W 4.48 -3.60 -9.49; W 0.00 1.72 -10.97; W 2.24 3.78 -10.23; W -2.24 3.78 -10.23; W 4.48 -3.68 9.52; W 2.24 3.70 10.29; W -2.24 3.70 10.29; W 4.48 -0.97 -10.23; W 4.48 -1.06 10.29; W 2.24 -3.04 -10.97; W -2.25 -3.04 -10.97; W 2.24 -3.10 10.96; W -2.24 -3.10 10.96; W 2.24 -0.44 -11.65; W -2.24 -0.44 -11.65; W 2.24 -0.52 11.68; W -2.24 -0.52 11.68; W 4.48 1.65 10.96; W 4.48 1.72 -10.98; W 0.00 4.32 -11.65; W 0.00 4.23 11.68; W 0.00 -2.57 -12.75; W 0.00 0.10 13.04; W 2.24 2.18 -12.75; W -2.24 2.18 -12.75; W 4.48 4.32 -11.65; W 4.48 4.23 11.68; W 4.48 -2.57 -12.75; W 4.48 0.10 13.04; W 2.24 -4.66 13.04; W -2.24 -4.66 13.04"}, "run_times": ["relaxations with the learned potential PET-MAD, which propose the guest's sites, 3 runs (128 to 136 atoms): 74 to 121 s each on 16 vCPUs (AMD EPYC).", "r²SCAN relaxation, 7 runs (128 to 136 atoms): 133 to 644 s each on 8 vCPUs (AMD EPYC).", "r²SCAN relaxation, in which at least one calculation stopped for want of memory, 9 runs: 207 to 466 s each on 8 vCPUs (AMD EPYC).", "r²SCAN relaxation, 7 runs (128 to 137 atoms): 16 to 26 s each on one H200.", "r²SCAN single point, with a search for lower electronic states, in the DFT code, 12 runs (128 to 137 atoms): 26 to 93 s each on one H200.", "PBEsol stresses of the perfect crystal, for its lattice, in the DFT code (1 atoms): 4 s on 16 vCPUs (AMD EPYC).", "PBEsol single point, with a search for lower electronic states, in the DFT code (128 atoms): 32 s on one H100.", "PBEsol single point, with a search for lower electronic states, in the DFT code, 6 runs (128 to 137 atoms): 14 to 41 s each on one H200.", "RPBE stresses of the perfect crystal, for its lattice, in the DFT code (1 atoms): 5 s on 16 vCPUs (AMD EPYC).", "RPBE single point, with a search for lower electronic states, in the DFT code, 7 runs (128 to 137 atoms): 16 to 36 s each on one H200.", "r²SCAN relaxation, 2 runs (136 to 137 atoms): 19 to 54 s each on one H100.", "r²SCAN single point, with a search for lower electronic states, in the DFT code (136 atoms): 41 s on one H100.", "r²SCAN relaxation, 2 runs (136 atoms): 324 to 1,039 s each on 16 vCPUs (AMD EPYC).", "r²SCAN relaxation, in which at least one calculation stopped for want of memory, 2 runs: 687 to 721 s each on 16 vCPUs (AMD EPYC).", "r²SCAN relaxation, 2 runs (137 atoms): 419 to 446 s each on 32 vCPUs (AMD EPYC)."]}